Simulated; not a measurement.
{"subject": "Segregation of Th to the Σ3 (111)[1-10] symmetric tilt boundary of Ir (fcc)", "series": ["Guests at the Σ3 (111)[1-10] symmetric tilt boundary of Ir (fcc), in which the guest changes", "Th at the grain boundaries of Ir (fcc), in which the boundary changes", "Th at the Σ3 (111)[1-10] symmetric tilt boundary of fcc metals, in which the host changes"], "method": "Plane-wave PAW r²SCAN, at a cutoff of 570 eV, with no spin–orbit coupling, zero-point energy or entropy. The periodic cell has 144 sites and one guest for every 0.77 nm² of the boundary, 9.4 Å from its images. Its size is fixed, and its second boundary, whose atoms are held, is 13.3 Å away. The learned potential PET-MAD proposed forms at the boundary from 15 starts. r²SCAN relaxed 2 of those forms, mostly the likeliest to be lowest. The perfect crystal, in a cell of 108 sites, was searched likewise. The starts had the guest both on sites and in holes, and an atom that it replaces goes to the perfect crystal. A guest beside a vacancy wasn't tried, and a large one may lie lower there. Relaxations ran to 0.015 eV/Å, looser than the program's default, on 6 k-points with a Gaussian smearing of 0.25 eV. Each energy is a single point on 30 k-points, at a smearing of 0.15 eV, with a search for lower electronic states, extrapolated to no smearing. In those the program solves a few k-points and interpolates to the rest, which isn't its default, and the search's trials take a coarser mesh. The other cells' meshes are about as dense. The other methods are such single points on r²SCAN's lowest structures, scaled to their own volume of Ir: PBEsol (330 eV, lengths × 0.9959) and RPBE (330 eV, lengths × 1.011). Neighbours are an element's atoms up to 1.25 times as far as its nearest. A segregation energy is a form's energy less that of the guest's lowest form in the perfect crystal, so a negative one means that the boundary binds it. Whether the guest would dissolve or precipitate isn't tested.", "known_errors": "In our tests on 14 cases in metals, twice the area moved the lowest segregation energy by 0.04 eV on average (6% of the mean size, and at most 0.20 eV), and the change in the work of separation by 0.05 eV on average (5% of the mean size, and at most 0.39 eV). Harder searches on other potentials found a form over 0.05 eV lower, in the bulk or at the boundary, in none of 40 random cases, and on the faces in 1 of 40.", "lab_check": "This sort missed its lab check, of segregation energies in metals. Differences between guests' enthalpies in one metal were off by 0.43 eV, or 139% of their measured size. The median of three of our higher-energy boundaries stood for a polycrystal. Ours is the lowest site's energy at 0 K, while a measurement is made hot, and averages over many sites.", "clean_boundary": {"method": "r²SCAN", "crystal": "fcc", "sigma": 3, "disorientation_deg": 60.0, "excess_volume_A": 0.0, "work_of_separation_J_m2": 4.87, "roomiest_hole_radius_A": 1.93, "roomiest_hole_radius_in_the_bulk_A": 1.92, "repeat_in_coincidence_cells": 1, "found_by": "A search of 3,887 trials on interatomic potentials, ranked by the learned PET-MAD, varied the grains' slide, the boundary's number of atoms and its repeat, at the crystal's composition. r²SCAN relaxed the lowest candidates, and this is the lowest of those that ended soundly, or the simplest that ties with it."}, "in_the_perfect_crystal": [{"form": "in place of Ir", "r²SCAN": {"site_without_the_guest": {"neighbours": "12 Ir at a mean 2.72 Å", "Voronoi_volume_A3": 14.2}, "guest_to_neighbours_A": {"Ir": [2.81, 2.81, 2.81, 2.81, 2.81, 2.81, 2.81, 2.81, 2.81, 2.81, 2.81, 2.81]}, "guest_Voronoi_volume_A3": 15.7, "largest_move_of_the_host_A": 0.09, "guest_Bader_charge_e": 1.69}}], "at_the_boundary": [{"form": "in place of Ir, 2.2 Å from the plane", "such_places_per_nm2": 31.24, "r²SCAN": {"site_without_the_guest": {"neighbours": "12 Ir at a mean 2.72 Å", "Voronoi_volume_A3": 14.2}, "guest_to_neighbours_A": {"Ir": [2.79, 2.79, 2.79, 2.79, 2.79, 2.79, 2.81, 2.81, 2.81, 2.85, 2.85, 2.85]}, "guest_Voronoi_volume_A3": 15.7, "largest_move_of_the_host_A": 0.14, "guest_Bader_charge_e": 1.68, "segregation_energy_eV": -0.21}}, {"form": "in place of Ir, on the plane", "such_places_per_nm2": 15.62, "r²SCAN": {"site_without_the_guest": {"neighbours": "12 Ir at a mean 2.73 Å", "Voronoi_volume_A3": 14.3}, "guest_to_neighbours_A": {"Ir": [2.8, 2.8, 2.8, 2.8, 2.81, 2.81, 2.82, 2.82, 2.82, 2.82, 2.82, 2.82]}, "guest_Voronoi_volume_A3": 15.7, "largest_move_of_the_host_A": 0.09, "guest_Bader_charge_e": 1.67, "segregation_energy_eV": 0.02}}], "lowest_form": {"segregation_energy_eV": {"r²SCAN": -0.21, "PBEsol": -0.21, "RPBE": -0.18}, "agreement": "The methods agree on the sign. In r²SCAN, PBEsol and RPBE the boundary binds the guest. They span 0.03 eV, or 14% of the largest."}, "cohesion": {"method": "The cell is parted at the weakest cut that was found for the clean boundary (others may be as weak) by 13 Å of vacuum, with a dipole correction, and relaxed. The change in the work of separation is the guest's energy on the faces less that in its lowest form at the boundary (Rice and Wang's measure), so a positive one strengthens it and a negative one embrittles it. This is ideal brittle parting, with no plasticity, and it matters only as far as the guest gathers there. r²SCAN relaxed 1 of the potential's forms on the faces.", "lab_check": "This sort passed its lab check, of the sign of a guest's effect on cohesion in metals. Most of those measurements are loose, and the size of the change is unchecked.", "with_the_guest_in_its_lowest_form_on_or_just_under_either_face": {"form": "in place of Ir, 0.9 Å beyond the outermost plane of a face", "r²SCAN": {"site_without_the_guest": {"neighbours": "9 Ir at a mean 2.70 Å"}, "guest_off_that_site_A": 0.91, "guest_to_neighbours_A": {"Ir": [2.92, 2.92, 2.92, 2.92, 2.92, 2.92, 3.41, 3.41, 3.41]}, "largest_move_of_the_host_A": 0.07, "guest_Bader_charge_e": 1.86, "change_in_work_function_eV": -1.2, "segregation_energy_eV": -4.38}, "change_in_work_of_separation_eV_per_guest": {"r²SCAN": -4.16, "PBEsol": -4.02, "RPBE": -3.6}, "at_this_coverage": {"r²SCAN": {"J_m2": -0.87, "percent_of_the_clean_work": -17.8}}, "agreement": "The methods agree on the sign. In r²SCAN, PBEsol and RPBE it lowers the work of separation of the boundary. They span 0.56 eV, or 13% of the largest."}, "with_the_guest_left_where_that_cut_finds_it": "the same form"}, "structure": {"about": "The lowest form at the boundary, relaxed in r²SCAN, in Å, from the guest outwards. The boundary is normal to z.", "cell": [[8.156, -4.709, 0.0], [8.156, 4.709, 0.0], [0.0, 0.0, 26.646]], "atoms": "Th 0.00 0.00 0.00; Ir 2.79 0.00 -0.07; Ir 1.39 -2.42 -0.07; Ir -1.40 2.42 -0.07; Ir -2.79 0.00 -0.07; Ir 1.40 2.42 -0.07; Ir -1.40 -2.42 -0.07; Ir 1.44 -0.83 2.27; Ir 0.00 1.66 2.27; Ir -1.44 -0.83 2.27; Ir -1.40 0.81 -2.35; Ir 0.00 -1.61 -2.35; Ir 1.40 0.81 -2.35; Ir -2.71 1.56 2.18; Ir 2.71 1.56 2.18; Ir 0.00 -3.13 2.18; Ir 2.71 -1.56 -2.28; Ir -2.71 -1.57 -2.28; Ir 0.00 3.13 -2.28; Ir 0.00 0.00 4.42; Ir 4.09 -0.78 2.18; Ir -4.09 -0.78 2.18; Ir 4.08 2.36 -0.07; Ir 0.00 -4.71 -0.07; Ir 4.08 -2.35 -0.07; Ir 4.08 0.79 -2.30; Ir -4.09 0.79 -2.30; Ir 1.36 -0.79 -4.52; Ir 0.00 1.57 -4.52; Ir -1.36 -0.79 -4.52; Ir 2.73 0.01 4.44; Ir 1.35 -2.37 4.44; Ir -1.36 -2.37 4.44; Ir 1.37 2.36 4.44; Ir -1.38 2.36 4.44; Ir -2.73 0.01 4.44; Ir 5.44 0.00 -0.07; Ir -5.44 0.00 -0.07; Ir 0.00 -3.17 -4.55; Ir 2.74 1.58 -4.55; Ir -2.74 1.58 -4.55; Ir 5.43 1.55 2.18; Ir -5.43 1.56 2.18; Ir 5.43 -1.56 -2.30; Ir -5.43 -1.56 -2.29; Ir 2.71 -3.14 -4.51; Ir 4.07 -0.78 -4.51; Ir -2.72 -3.14 -4.51; Ir 1.36 3.92 -4.51; Ir -4.08 -0.78 -4.51; Ir -1.36 3.92 -4.51; Ir 4.07 -2.35 4.42; Ir 0.00 4.71 4.42; Ir -4.08 -2.35 4.42; Ir 0.00 0.00 -6.73; Ir 1.36 0.79 6.63; Ir 0.00 -1.57 6.63; Ir -1.36 0.79 6.63; Ir 5.44 0.00 4.42; Ir -5.44 0.00 4.42; Ir -6.79 -0.77 2.18; Ir 6.79 -0.77 2.18; Ir 6.80 0.78 -2.29; Ir -6.80 0.78 -2.30; Ir 1.36 -2.35 -6.74; Ir 2.72 0.00 -6.74; Ir -1.36 -2.35 -6.74; Ir 1.36 2.36 -6.74; Ir -1.36 2.36 -6.74; Ir -2.72 0.00 -6.74; Ir 2.72 -1.57 6.63; Ir 0.00 3.14 6.63; Ir -2.72 -1.57 6.63; Ir 4.08 0.79 6.63; Ir -4.09 0.79 6.63; Ir 4.08 -2.35 -6.74; Ir -4.08 -2.35 -6.74; Ir 5.44 0.00 -6.74; Ir -5.44 0.00 -6.74; Ir 5.43 -1.57 6.63; Ir -5.44 -1.57 6.63; Ir 1.36 -0.78 8.84; Ir 0.00 1.57 8.84; Ir -1.36 -0.78 8.84; Ir 0.00 -1.57 -8.94; Ir 1.36 0.79 -8.94; Ir -1.36 0.79 -8.94; Ir 2.72 1.57 8.85; Ir 0.00 -3.14 8.85; Ir -2.72 1.57 8.85; Ir 2.72 -1.57 -8.94; Ir 0.00 3.14 -8.94; Ir -2.72 -1.57 -8.94; Ir 6.79 0.78 6.63; Ir -6.80 0.78 6.63; Ir 2.72 -3.14 8.85; Ir 4.08 -0.78 8.85; Ir 1.36 3.92 8.85; Ir -2.72 -3.14 8.85; Ir -1.36 3.92 8.85; Ir -4.08 -0.78 8.85; Ir 4.08 0.79 -8.94; Ir -4.08 0.79 -8.94; Ir 8.15 0.00 -6.74; Ir 5.43 -1.57 -8.94; Ir -5.44 -1.57 -8.94; Ir 0.00 0.00 11.06; Ir 6.80 0.78 -8.94; Ir -6.80 0.78 -8.94; Ir 1.36 -0.78 -11.16; Ir -1.36 -0.78 -11.16; Ir 0.00 1.57 -11.16; Ir 2.72 0.00 11.06; Ir 1.36 -2.35 11.06; Ir -1.36 -2.35 11.06; Ir 1.36 2.36 11.06; Ir -2.72 0.00 11.06; Ir -1.36 2.35 11.06; Ir 0.00 -3.14 -11.16; Ir 2.72 1.57 -11.16; Ir -2.72 1.57 -11.16; Ir 4.08 -0.78 -11.16; Ir 2.72 -3.14 -11.16; Ir -2.72 -3.14 -11.16; Ir 1.36 3.93 -11.16; Ir -4.08 -0.78 -11.16; Ir 4.08 -2.35 11.06; Ir -4.08 -2.35 11.06; Ir 5.44 0.00 11.06; Ir -5.44 0.00 11.06; Ir 6.79 -0.78 -11.16; Ir 0.00 -1.57 13.26; Ir 1.36 0.79 13.26; Ir -1.36 0.79 13.26; Ir 2.72 -1.57 13.26; Ir -2.72 -1.57 13.26; Ir 0.00 3.14 13.26; Ir 8.15 0.00 11.06; Ir 1.36 -3.92 13.26; Ir 4.08 0.79 13.26; Ir -4.08 0.79 13.26; Ir 5.43 -1.57 13.26; Ir -5.44 -1.57 13.26; Ir 6.79 0.79 13.26"}, "run_times": ["relaxations with the learned potential PET-MAD, which propose the guest's sites, 3 runs (108 to 144 atoms): 124 to 379 s each on 16 vCPUs (AMD EPYC, Intel Xeon).", "r²SCAN relaxation, 4 runs (108 to 109 atoms): 135 to 520 s each on 8 vCPUs (AMD EPYC).", "r²SCAN single point, with a search for lower electronic states, in the DFT code, 5 runs (108 to 144 atoms): 302 to 2,102 s each on 16 vCPUs (AMD EPYC, Intel Xeon).", "PBEsol stresses of the perfect crystal, for its lattice, in the DFT code (1 atoms): 5 s on 16 vCPUs (AMD EPYC).", "PBEsol single point, with a search for lower electronic states, in the DFT code, 2 runs (108 atoms): 139 to 169 s each on 8 vCPUs (AMD EPYC).", "RPBE stresses of the perfect crystal, for its lattice, in the DFT code (1 atoms): 5 s on 16 vCPUs (AMD EPYC).", "RPBE single point, with a search for lower electronic states, in the DFT code, 2 runs (108 atoms): 145 to 184 s each on 8 vCPUs (AMD EPYC).", "r²SCAN relaxation, 5 runs (144 atoms): 202 to 522 s each on 16 vCPUs (AMD EPYC, Intel Xeon).", "PBEsol single point, with a search for lower electronic states, in the DFT code, 4 runs (144 atoms): 25 to 39 s each on one H200.", "RPBE single point, with a search for lower electronic states, in the DFT code, 4 runs (144 atoms): 25 to 55 s each on one H200.", "r²SCAN relaxation, 2 runs (144 atoms): 21 to 30 s each on one H200.", "r²SCAN single point, with a search for lower electronic states, in the DFT code, 2 runs (144 atoms): 113 to 138 s each on one H200."]}